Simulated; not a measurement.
{"material": "I4/mmm Ca₂ZnN₂(001) on Fm-3m K₂SnCl₆(100)", "family": "junctions of semiconductors and insulators", "design": {"substrate": "K2SnCl6", "film": "Ca2ZnN2", "fit": 1}, "method": "One abrupt interface between two stoichiometric slabs in vacuum, at 0 K, with the film strained to the substrate. Indices are on the axes of each space group's standard setting. Each crystal was relaxed beforehand in r²SCAN+rVV10 in VASP. The learned potential PET-MAD ranked its faces and endings, and with D3 chose the arrangement, and but for magnetic metals and some other magnets set the film's thinning and inner displacements and each slab's far face, which DFT holds as they are. r²SCAN+rVV10 in our DFT code (PAW, 480 eV, dipole correction) relaxed up to 6 Å on each side of the interface, and the same atoms of each slab alone, for up to three pairs of endings. The values are those of the pair with the highest work of separation less the cost of its two cuts, which is the potential's less what the bare slabs gain in DFT. Band edges are those of the unstrained bulk crystals in HSE06, plus any spin–orbit shift from r²SCAN in VASP, lined up by the atoms' potentials in each slab's middle, and followed to the interface along any field there.", "check_against_measurements": {"summary": "The valence offsets were compared with published measurements on 103 pairs, whatever face was measured, and the conduction offsets on 40, many of them derived from measured gaps. They were 0.91 and 0.93 eV off (root mean square). Half of the valence offsets were within 0.38 eV, but 19 missed by over 1 eV, and the worst by 3.9 eV. Sorted afterwards, those with a face that is said to be made neutral by a partly filled plane, or with a warning of a field, did no better than predicting no change, and those with a gap of over 6 eV were about 1.2 eV off. The work and the dipole are unchecked. About a fifth of the library was added after this comparison: most of its magnets, ordered alloys and semimetals, every crystal of over 24 atoms, and those with Pr, Nd or a noble gas.", "properties": {"valence offset": {"bar": "missed, with a mean error in a change of 0.92 eV, against a bar of 0.35 and 1.76 for predicting no change", "least_change_taken_as_resolved": "0.95 eV"}, "conduction offset": {"bar": "missed, with a mean error in a change of 0.70 eV, against a bar of 0.35 and 1.42 for predicting no change", "least_change_taken_as_resolved": "0.95 eV"}}}, "known_limit": "Our DFT code often warns that a k-mesh, which is shifted off Γ, lacks the crystal's symmetry. For 107 bulk crystals with that warning, the HSE06 gaps were within 0.1 eV of VASP's. Its effect on the slabs is untested.", "warnings": ["Nothing tests how far the two crystals would react in time, or whether this interface could be grown. Other faces, endings or oxygen contents can give very different values."], "caution": "Some of these results are doubtful; see the notes after them.", "substrate": {"formula": "K2SnCl6", "space_group": "Fm-3m", "lattice_lengths_A": [9.881, 9.881, 9.881], "face": "(100)", "cells_in_the_ending": 1, "outer_planes_before_relaxing": "KCl, SnCl₄ at 2.5 Å (the cut goes through a plane of K₂Cl₂, and leaves it partly filled, with KCl)", "on_the_relaxed_bare_face": "each element's outermost atom lies at a depth of 0.0 Å for Cl, 0.6 Å for K and 2.5 Å for Sn", "hse06_gap_eV": 3.7, "r2scan_rvv10_gap_without_spin_orbit_coupling_eV": 2.86, "spin_orbit_coupling_included": true, "bare_ionisation_energy_eV": 6.93, "bare_electron_affinity_eV": 3.23}, "film": {"formula": "Ca2ZnN2", "space_group": "I4/mmm", "lattice_lengths_A": [3.563, 3.563, 12.53], "face": "(001)", "cells_in_the_ending": 1, "outer_planes_before_relaxing": "CaN, Zn at 2.0 Å", "on_the_relaxed_bare_face": "each element's outermost atom lies at a depth of 0.0 Å for Ca, 0.2 Å for N and 2.1 Å for Zn", "note": "The lattice lengths are the unstrained crystal's, and the bare levels the strained film's.", "hse06_gap_eV": 1.6, "r2scan_rvv10_gap_without_spin_orbit_coupling_eV": 0.94, "spin_orbit_coupling_included": true, "bare_ionisation_energy_eV": 2.28, "bare_electron_affinity_eV": 0.68}, "fit": "4 cells of Ca₂ZnN₂(001) on 1 of K₂SnCl₆(100), with [100] along [011], in 48.8 Å² and 116 atoms; the film is strained by −2.0% and −2.0% in the plane and +0.9% along its normal", "values": {"valence_offset_eV": 3.07, "conduction_offset_eV": 0.97, "work_of_separation_J_per_m2": 0.57, "shortest_distance_across_A": 2.71, "interface_dipole_eV": -1.59, "alignment": "staggered (type II), with the lower conduction edge in K₂SnCl₆ and the higher valence edge in Ca₂ZnN₂"}, "standard_errors": {"valence_offset_eV": 0.2, "conduction_offset_eV": 0.2, "interface_dipole_eV": 0.2}, "definitions": {"valence_offset_eV": "The film's valence edge less the substrate's.", "conduction_offset_eV": "The film's conduction edge less the substrate's.", "work_of_separation_J_per_m2": "The energy to part the interface into two relaxed slabs, with the film still strained.", "shortest_distance_across_A": "The shortest distance between an atom of the substrate and one of the film.", "interface_dipole_eV": "How far joining raises the film's levels against the substrate's, from where a common vacuum level puts them.", "standard_errors": "Rough allowances for tied endings, a field in a slab, charge in r²SCAN's bands or a semimetal's gap on the k-mesh. They aren't statistical, and leave out the method's own error."}, "search": ["the learned potential PET-MAD, with D3's dispersion, relaxed 32 placings, and has a work of separation of 0.57 J/m² for this one", "K₂SnCl₆ ends, before relaxing and in one cell of its face, in KCl, SnCl₄ at 2.5 Å (the cut goes through a plane of K₂Cl₂, and leaves it partly filled, with KCl)", "Ca₂ZnN₂ ends, before relaxing and in one cell of its face, in CaN, Zn at 2.0 Å"], "other_endings": [], "bonding": "shortest distance across 2.71 Å (Ca–Cl, the film's atom first); contacts within 1.17 times their covalent radii and 0.7 Å of both atoms' shortest: Ca–Cl 8.2 per nm² at 2.71–3.11 Å", "structure": {"cell_A": [[6.987, 0.0, 0.0], [0.0, 6.987, 0.0], [0.0, 0.0, 60.48]], "symbols": "K Cl Sn Cl Cl Cl Cl Cl K K Cl Sn Cl Cl Cl Cl Cl K K Cl Sn Cl Cl Cl Cl Cl K K Cl Sn Cl Cl Cl Cl Cl K Ca N Zn N Ca Ca N Zn N Ca Ca N Zn N Ca Ca N Zn N Ca Ca N Zn N Ca Ca N Zn N Ca Ca N Zn N Ca Ca N Zn N Ca Ca N Zn N Ca Ca N Zn N Ca Ca N Zn N Ca Ca N Zn N Ca Ca N Zn N Ca Ca N Zn N Ca Ca N Zn N Ca Ca N Zn N Ca", "substrate_atoms": 36, "positions_from_the_learned_potential_A": [[3.43, 0.0, 8.12], [3.45, 3.49, 7.54], [3.5, 3.49, 9.99], [1.78, 5.22, 10.06], [5.21, 1.76, 10.01], [1.77, 1.77, 10.07], [5.21, 5.22, 10.0], [3.53, 3.5, 12.44], [0.01, 3.49, 12.48], [3.5, 6.99, 12.58], [6.98, 6.99, 12.55], [0.0, 0.0, 14.99], [5.26, 1.72, 14.99], [1.72, 5.26, 14.99], [5.26, 5.26, 14.99], [1.72, 1.72, 14.99], [0.0, 0.0, 17.43], [3.49, 0.0, 17.46], [6.99, 3.49, 17.46], [3.49, 3.49, 17.49], [3.49, 3.49, 19.93], [1.77, 5.22, 19.93], [5.22, 1.77, 19.93], [1.77, 1.77, 19.93], [5.22, 5.22, 19.93], [3.62, 3.57, 22.4], [6.85, 3.32, 22.16], [3.28, 6.91, 22.09], [5.47, 0.72, 24.02], [0.3, 0.26, 25.59], [6.39, 2.12, 27.02], [1.21, 5.42, 24.13], [6.06, 5.53, 26.92], [1.75, 1.84, 24.36], [2.37, 6.94, 27.19], [1.98, 3.87, 26.62], [4.52, 3.83, 52.94], [6.27, 2.08, 52.68], [6.27, 2.08, 50.85], [6.27, 2.08, 49.03], [4.52, 3.82, 48.82], [6.27, 2.08, 46.63], [1.03, 0.33, 46.41], [4.52, 3.82, 44.58], [4.52, 3.82, 42.75], [6.27, 2.08, 42.52], [4.52, 3.82, 40.31], [6.27, 2.08, 40.09], [6.27, 2.08, 38.26], [6.27, 2.08, 36.43], [4.52, 3.82, 36.2], [6.27, 2.08, 34.0], [1.03, 0.33, 33.88], [4.5, 3.82, 31.98], [4.46, 3.81, 30.16], [6.24, 2.06, 29.82], [1.03, 3.83, 52.94], [2.77, 2.08, 52.68], [2.78, 2.08, 50.85], [2.78, 2.08, 49.03], [1.03, 3.82, 48.82], [2.78, 2.08, 46.63], [4.52, 0.33, 46.41], [1.03, 3.82, 44.58], [1.03, 3.82, 42.75], [2.78, 2.08, 42.52], [1.03, 3.82, 40.31], [2.78, 2.08, 40.09], [2.78, 2.08, 38.26], [2.78, 2.08, 36.43], [1.03, 3.82, 36.2], [2.78, 2.08, 34.01], [4.53, 0.33, 33.84], [1.03, 3.83, 31.92], [1.03, 3.82, 30.1], [2.75, 2.0, 29.86], [4.52, 0.33, 52.94], [6.27, 5.57, 52.68], [6.27, 5.57, 50.85], [6.27, 5.57, 49.03], [4.52, 0.33, 48.82], [6.27, 5.57, 46.63], [1.03, 3.82, 46.41], [4.52, 0.33, 44.58], [4.52, 0.33, 42.75], [6.27, 5.57, 42.52], [4.52, 0.33, 40.31], [6.27, 5.57, 40.09], [6.27, 5.57, 38.26], [6.27, 5.57, 36.43], [4.52, 0.33, 36.2], [6.27, 5.56, 34.0], [1.03, 3.82, 33.75], [4.52, 0.32, 32.03], [4.49, 0.32, 30.23], [6.24, 5.58, 29.78], [1.03, 0.33, 52.94], [2.77, 5.57, 52.68], [2.78, 5.57, 50.85], [2.78, 5.57, 49.03], [1.03, 0.33, 48.82], [2.78, 5.57, 46.63], [4.52, 3.82, 46.41], [1.03, 0.33, 44.58], [1.03, 0.33, 42.75], [2.78, 5.57, 42.52], [1.03, 0.33, 40.31], [2.78, 5.57, 40.09], [2.78, 5.57, 38.26], [2.78, 5.57, 36.43], [1.03, 0.33, 36.2], [2.77, 5.57, 34.0], [4.53, 3.82, 33.81], [1.0, 0.33, 32.06], [0.98, 0.33, 30.27], [2.75, 5.61, 29.85]], "relaxed_positions_A": [[3.43, 0.0, 8.12], [3.45, 3.49, 7.54], [3.5, 3.49, 9.99], [1.78, 5.22, 10.06], [5.21, 1.76, 10.01], [1.77, 1.77, 10.07], [5.21, 5.22, 10.0], [3.53, 3.5, 12.44], [0.01, 3.49, 12.48], [3.5, 6.99, 12.58], [6.98, 6.99, 12.55], [0.0, 0.0, 14.99], [5.26, 1.72, 14.99], [1.72, 5.26, 14.99], [5.26, 5.26, 14.99], [1.72, 1.72, 14.99], [0.0, 0.0, 17.43], [3.49, 0.0, 17.46], [6.99, 3.49, 17.46], [3.49, 3.49, 17.49], [3.49, 3.49, 19.93], [1.77, 5.22, 19.93], [5.22, 1.77, 19.93], [1.77, 1.77, 19.93], [5.22, 5.22, 19.93], [3.59, 3.56, 22.35], [6.84, 3.2, 22.31], [3.18, 6.91, 22.25], [5.43, 0.86, 23.94], [0.21, 0.26, 25.62], [6.31, 2.18, 27.15], [1.1, 5.39, 24.0], [5.89, 5.46, 27.07], [1.79, 1.84, 24.38], [2.47, 6.97, 27.4], [1.85, 3.95, 26.52], [4.5, 3.79, 53.04], [6.25, 2.05, 52.77], [6.25, 2.05, 50.95], [6.25, 2.04, 49.13], [4.5, 3.79, 48.91], [6.25, 2.05, 46.73], [1.01, 0.3, 46.5], [4.5, 3.79, 44.67], [4.5, 3.79, 42.85], [6.25, 2.05, 42.62], [4.5, 3.79, 40.41], [6.25, 2.05, 40.18], [6.25, 2.05, 38.36], [6.25, 2.05, 36.53], [4.5, 3.79, 36.3], [6.25, 2.05, 34.09], [1.01, 0.3, 33.95], [4.48, 3.78, 32.04], [4.47, 3.77, 30.24], [6.24, 2.03, 29.86], [1.01, 3.79, 53.04], [2.75, 2.05, 52.77], [2.76, 2.05, 50.95], [2.76, 2.04, 49.13], [1.01, 3.79, 48.91], [2.76, 2.05, 46.73], [4.5, 0.3, 46.5], [1.01, 3.79, 44.67], [1.01, 3.79, 42.85], [2.76, 2.05, 42.62], [1.01, 3.79, 40.41], [2.76, 2.05, 40.18], [2.76, 2.05, 38.36], [2.76, 2.05, 36.53], [1.01, 3.79, 36.3], [2.76, 2.04, 34.09], [4.51, 0.3, 33.92], [1.04, 3.79, 32.0], [1.04, 3.78, 30.18], [2.75, 1.93, 29.81], [4.5, 0.3, 53.04], [6.25, 5.54, 52.77], [6.25, 5.54, 50.95], [6.25, 5.54, 49.13], [4.5, 0.3, 48.91], [6.25, 5.54, 46.73], [1.01, 3.79, 46.5], [4.5, 0.3, 44.67], [4.5, 0.3, 42.85], [6.25, 5.54, 42.62], [4.5, 0.3, 40.41], [6.25, 5.54, 40.18], [6.25, 5.54, 38.36], [6.25, 5.54, 36.53], [4.5, 0.3, 36.3], [6.25, 5.53, 34.09], [1.01, 3.79, 33.84], [4.51, 0.29, 32.1], [4.5, 0.28, 30.31], [6.23, 5.54, 29.8], [1.01, 0.3, 53.04], [2.75, 5.54, 52.77], [2.76, 5.54, 50.95], [2.76, 5.54, 49.13], [1.01, 0.3, 48.91], [2.76, 5.54, 46.73], [4.5, 3.79, 46.5], [1.01, 0.3, 44.67], [1.01, 0.3, 42.85], [2.76, 5.54, 42.62], [1.01, 0.3, 40.41], [2.76, 5.54, 40.18], [2.76, 5.54, 38.36], [2.76, 5.54, 36.53], [1.01, 0.3, 36.3], [2.76, 5.54, 34.09], [4.5, 3.79, 33.88], [0.99, 0.29, 32.13], [0.98, 0.29, 30.35], [2.76, 5.58, 29.86]], "largest_force_eV_per_A": 0.032}, "notes_on_the_results": {"warnings": ["K₂SnCl₆'s bare levels, and so the dipole, are those of its partly filled plane, and may be far from a real surface's. So may the line-up, where the crystals hardly bond.", "In r²SCAN's narrower gaps the two crystals' bands overlap, so charge that passes between them may make the offsets too small.", "The joined cell has rearranged, moving an atom of Cl in K₂SnCl₆ by 2.6 Å, and another search could end elsewhere."]}, "run_times": ["structure search with the learned potential PET-MAD and D3 (116 atoms): 203 s on 16 vCPUs (AMD EPYC).", "r²SCAN+rVV10 potentials and edges of a bulk crystal in our DFT code, 2 runs (5 to 9 atoms): 5 to 7 s each on 16 vCPUs (AMD EPYC, Intel Xeon).", "HSE06 band edges of a bulk crystal in our DFT code, 2 runs (5 to 9 atoms): 6 to 8 s each on 16 vCPUs (AMD EPYC).", "r²SCAN+rVV10 relaxation of a slab in our DFT code, 3 runs (36 to 116 atoms): 28 to 445 s each on 16 vCPUs (Intel Xeon).", "r²SCAN+rVV10 single point of a slab in our DFT code, 3 runs (36 to 116 atoms): 51 to 412 s each on 16 vCPUs (AMD EPYC, Intel Xeon)."]}